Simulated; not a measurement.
{"material": "Pnna BiNbO₄(010) on F-43m AlP(110)", "family": "junctions of semiconductors and insulators", "design": {"substrate": "AlP", "film": "BiNbO4", "fit": 1}, "method": "One abrupt interface between two stoichiometric slabs in vacuum, at 0 K, with the film strained to the substrate. Indices are on the axes of each space group's standard setting. Each crystal was relaxed beforehand in r²SCAN+rVV10 in VASP. The learned potential PET-MAD ranked its faces and endings, and with D3 chose the arrangement, and but for magnetic metals and some other magnets set the film's thinning and inner displacements and each slab's far face, which DFT holds as they are. r²SCAN+rVV10 in our DFT code (PAW, 480 eV, dipole correction) relaxed up to 6 Å on each side of the interface, and the same atoms of each slab alone, for up to three pairs of endings. The values are those of the pair with the highest work of separation less the cost of its two cuts, which is the potential's less what the bare slabs gain in DFT. Band edges are those of the unstrained bulk crystals in HSE06, plus any spin–orbit shift, lined up by the atoms' potentials in each slab's middle, and followed to the interface along any field there. The spin–orbit shifts of BiNbO₄ are HSE06's own, on that build. They're how far the whole zone's edges move, against the mean potential, when the coupling is turned on.", "check_against_measurements": {"summary": "The valence offsets were compared with published measurements on 103 pairs, whatever face was measured, and the conduction offsets on 40, many of them derived from measured gaps. They were 0.91 and 0.93 eV off (root mean square). Half of the valence offsets were within 0.38 eV, but 19 missed by over 1 eV, and the worst by 3.9 eV. Sorted afterwards, those with a face that is said to be made neutral by a partly filled plane, or with a warning of a field, did no better than predicting no change, and those with a gap of over 6 eV were about 1.2 eV off. The work and the dipole are unchecked. About a fifth of the library was added after this comparison: most of its magnets, ordered alloys and semimetals, every crystal of over 24 atoms, and those with Pr, Nd or a noble gas.", "properties": {"valence offset": {"bar": "missed, with a mean error in a change of 0.92 eV, against a bar of 0.35 and 1.76 for predicting no change", "least_change_taken_as_resolved": "0.95 eV"}, "conduction offset": {"bar": "missed, with a mean error in a change of 0.70 eV, against a bar of 0.35 and 1.42 for predicting no change", "least_change_taken_as_resolved": "0.95 eV"}}}, "known_limit": "Our DFT code often warns that a k-mesh, which is shifted off Γ, lacks the crystal's symmetry. For 107 bulk crystals with that warning, the HSE06 gaps were within 0.1 eV of VASP's. Its effect on the slabs is untested.", "warnings": ["Nothing tests how far the two crystals would react in time, or whether this interface could be grown. Other faces, endings or oxygen contents can give very different values."], "caution": "Some of these results are doubtful; see the notes after them.", "substrate": {"formula": "AlP", "space_group": "F-43m", "lattice_lengths_A": [5.464, 5.464, 5.464], "face": "(110)", "cells_in_the_ending": 1, "outer_planes_before_relaxing": "AlP, AlP at 1.9 Å", "on_the_relaxed_bare_face": "each element's outermost atom lies at a depth of 0.0 Å for P and 0.6 Å for Al", "hse06_gap_eV": 2.27, "r2scan_rvv10_gap_without_spin_orbit_coupling_eV": 1.86, "spin_orbit_coupling_included": false, "bare_ionisation_energy_eV": 6.29, "bare_electron_affinity_eV": 4.03}, "film": {"formula": "BiNbO4", "space_group": "Pnna", "lattice_lengths_A": [5.681, 11.672, 4.98], "face": "(010)", "cells_in_the_ending": 1, "outer_planes_before_relaxing": "Bi, O₂ at 1.2 Å, O₂ at 2.2 Å, Nb₂ at 2.9 Å (the cut goes through a plane of Bi₂, and leaves it partly filled, with Bi)", "on_the_relaxed_bare_face": "each element's outermost atom lies at a depth of 0.0 Å for Bi, 0.5 Å for O and 2.4 Å for Nb", "note": "The lattice lengths are the unstrained crystal's, and the bare levels the strained film's.", "hse06_gap_eV": 4.03, "r2scan_rvv10_gap_without_spin_orbit_coupling_eV": 3.42, "spin_orbit_coupling_included": true, "bare_ionisation_energy_eV": 5.69, "bare_electron_affinity_eV": 1.66}, "fit": "3 cells of BiNbO₄(010) on 4 of AlP(110), with [100] along [001], in 84.4 Å² and 224 atoms; the film is strained by +3.4% and −3.8% in the plane and −0.2% along its normal", "values": {"valence_offset_eV": -1.48, "conduction_offset_eV": 0.28, "work_of_separation_J_per_m2": 0.9, "shortest_distance_across_A": 1.77, "interface_dipole_eV": -2.08, "alignment": "straddling (type I), with the lower conduction edge in AlP and the higher valence edge in AlP"}, "standard_errors": {}, "definitions": {"valence_offset_eV": "The film's valence edge less the substrate's.", "conduction_offset_eV": "The film's conduction edge less the substrate's.", "work_of_separation_J_per_m2": "The energy to part the interface into two relaxed slabs, with the film still strained.", "shortest_distance_across_A": "The shortest distance between an atom of the substrate and one of the film.", "interface_dipole_eV": "How far joining raises the film's levels against the substrate's, from where a common vacuum level puts them."}, "search": ["the learned potential PET-MAD, with D3's dispersion, relaxed 32 placings, and has a work of separation of 0.86 J/m² for this one", "AlP ends, before relaxing and in one cell of its face, in AlP, AlP at 1.9 Å", "BiNbO₄ ends, before relaxing and in one cell of its face, in Bi, O₂ at 1.2 Å, O₂ at 2.2 Å, Nb₂ at 2.9 Å (the cut goes through a plane of Bi₂, and leaves it partly filled, with Bi)"], "other_endings": [], "bonding": "shortest distance across 1.77 Å (O–Al, the film's atom first); contacts within 1.17 times their covalent radii and 0.7 Å of both atoms' shortest: O–Al 3.6 per nm² at 1.77–1.80 Å, Bi–P 3.6 per nm² at 2.70–2.95 Å", "structure": {"cell_A": [[0.0, 5.464, 0.0], [-15.453, 0.0, 0.0], [0.0, 0.0, 56.0]], "symbols": "Al P Al P Al P Al P Al P Al P Al P Al P Al P Al P Al P Al P Al P Al P Al P Al P Al P Al P Al P Al P Al P Al P Al P Al P Al P Al P Al P Al P Al P Al P Al P Al P Al P Al P Al P Al P Al P Al P Al P Al P Bi O O O O Nb Nb O O O O Bi Bi O O O O Nb Nb O O O O Bi Bi O O O O Nb Nb O O O O Bi Bi O O O O Nb Nb O O O O Bi Bi O O O O Nb Nb O O O O Bi Bi O O O O Nb Nb O O O O Bi Bi O O O O Nb Nb O O O O Bi Bi O O O O Nb Nb O O O O Bi Bi O O O O Nb Nb O O O O Bi Bi O O O O Nb Nb O O O O Bi Bi O O O O Nb Nb O O O O Bi Bi O O O O Nb Nb O O O O Bi", "substrate_atoms": 80, "positions_from_the_learned_potential_A": [[-9.66, 2.33, 7.9], [-11.6, 1.22, 7.29], [-11.59, 0.0, 9.31], [-9.66, 4.1, 9.41], [-9.66, 2.72, 11.35], [-11.59, 1.34, 11.31], [-11.59, 0.0, 13.25], [-9.66, 4.1, 13.25], [-9.66, 2.73, 15.19], [-11.59, 1.37, 15.19], [-11.59, 0.0, 17.12], [-9.66, 4.1, 17.12], [-9.66, 2.73, 19.05], [-11.59, 1.37, 19.05], [-11.61, 0.08, 21.1], [-9.7, 4.09, 21.0], [-9.8, 2.7, 22.95], [-11.64, 1.31, 23.13], [-11.31, 4.7, 26.13], [-9.45, 3.85, 25.0], [-5.8, 2.33, 7.9], [-7.73, 1.22, 7.29], [-7.73, 0.0, 9.31], [-5.8, 4.1, 9.41], [-5.79, 2.72, 11.35], [-7.73, 1.34, 11.31], [-7.73, 0.0, 13.25], [-5.8, 4.1, 13.25], [-5.8, 2.73, 15.19], [-7.73, 1.37, 15.19], [-7.73, 0.0, 17.12], [-5.8, 4.1, 17.12], [-5.8, 2.73, 19.05], [-7.73, 1.37, 19.05], [-7.77, 5.43, 20.92], [-5.8, 4.1, 20.92], [-5.8, 2.68, 22.79], [-7.77, 1.37, 22.82], [-7.66, 5.05, 24.29], [-5.78, 3.85, 24.81], [-1.94, 2.33, 7.9], [-3.87, 1.22, 7.29], [-3.86, 0.0, 9.31], [-1.93, 4.1, 9.41], [-1.93, 2.72, 11.35], [-3.86, 1.34, 11.31], [-3.86, 0.0, 13.25], [-1.93, 4.1, 13.25], [-1.93, 2.73, 15.19], [-3.86, 1.37, 15.19], [-3.86, 0.0, 17.12], [-1.93, 4.1, 17.12], [-1.93, 2.73, 19.05], [-3.86, 1.37, 19.05], [-3.84, 5.42, 20.91], [-1.88, 4.1, 20.94], [-1.81, 2.66, 22.79], [-3.84, 1.37, 22.81], [-3.94, 5.01, 24.2], [-1.96, 3.99, 24.69], [-13.53, 2.33, 7.9], [-0.0, 1.22, 7.29], [-0.0, 0.0, 9.31], [-13.52, 4.1, 9.41], [-13.52, 2.72, 11.35], [-15.45, 1.34, 11.31], [0.0, 0.0, 13.25], [-13.52, 4.1, 13.25], [-13.52, 2.73, 15.19], [0.0, 1.37, 15.19], [0.0, 0.0, 17.12], [-13.52, 4.1, 17.12], [-13.52, 2.73, 19.05], [0.0, 1.37, 19.05], [-15.39, 0.03, 21.05], [-13.51, 4.1, 20.99], [-13.45, 2.78, 22.96], [-15.39, 1.3, 23.11], [-0.08, 5.34, 25.21], [-13.47, 4.21, 24.92], [-15.07, 4.73, 48.71], [-11.8, 5.4, 48.14], [-0.48, 2.83, 48.23], [-14.29, 0.86, 47.18], [-13.92, 3.81, 47.08], [-15.34, 2.28, 46.54], [-12.6, 5.09, 46.43], [-11.65, 1.3, 45.8], [-1.02, 3.95, 45.75], [-13.56, 5.35, 44.67], [-14.45, 2.6, 44.75], [-15.15, 4.48, 43.55], [-12.88, 1.75, 43.54], [-14.45, 0.87, 42.39], [-13.58, 3.59, 42.39], [-1.14, 5.15, 41.32], [-11.43, 2.42, 41.31], [-12.73, 3.99, 40.63], [-15.3, 1.26, 40.63], [-14.03, 5.13, 39.95], [-14.0, 2.4, 39.95], [-0.71, 0.87, 38.88], [-11.87, 3.61, 38.88], [-15.45, 4.5, 37.72], [-12.58, 1.77, 37.72], [-11.87, 5.38, 36.56], [-0.71, 2.65, 36.56], [-14.03, 1.09, 35.5], [-14.0, 3.82, 35.49], [-15.3, 2.26, 34.81], [-12.72, 4.99, 34.81], [-11.46, 1.12, 34.13], [-1.11, 3.85, 34.12], [-13.59, 5.37, 33.06], [-14.44, 2.64, 33.05], [-15.15, 4.48, 31.89], [-12.88, 1.75, 31.89], [-14.47, 0.93, 30.7], [-13.57, 3.63, 30.74], [-0.86, 4.94, 29.55], [-11.59, 2.22, 29.63], [-12.7, 3.94, 29.02], [-15.32, 1.08, 28.98], [-13.8, 5.2, 28.28], [-14.06, 2.43, 28.28], [-0.39, 0.9, 26.67], [-11.78, 3.43, 27.28], [-13.15, 1.94, 26.39], [-4.76, 4.73, 48.71], [-1.5, 5.4, 48.14], [-5.64, 2.83, 48.23], [-3.99, 0.86, 47.18], [-3.61, 3.81, 47.08], [-5.03, 2.28, 46.54], [-2.29, 5.09, 46.43], [-1.35, 1.3, 45.8], [-6.17, 3.95, 45.75], [-3.25, 5.35, 44.67], [-4.15, 2.6, 44.75], [-4.85, 4.48, 43.55], [-2.57, 1.75, 43.54], [-4.15, 0.87, 42.39], [-3.28, 3.59, 42.39], [-6.29, 5.15, 41.32], [-1.13, 2.42, 41.31], [-2.42, 3.99, 40.63], [-5.0, 1.26, 40.63], [-3.73, 5.13, 39.95], [-3.7, 2.4, 39.95], [-5.86, 0.87, 38.88], [-1.56, 3.61, 38.88], [-5.15, 4.5, 37.72], [-2.28, 1.77, 37.72], [-1.57, 5.38, 36.56], [-5.86, 2.65, 36.56], [-3.73, 1.09, 35.5], [-3.7, 3.82, 35.49], [-5.0, 2.26, 34.81], [-2.42, 4.99, 34.81], [-1.16, 1.12, 34.13], [-6.26, 3.85, 34.12], [-3.29, 5.37, 33.06], [-4.13, 2.64, 33.05], [-4.85, 4.48, 31.89], [-2.57, 1.75, 31.89], [-4.13, 0.88, 30.75], [-3.2, 3.64, 30.73], [-6.37, 5.41, 29.83], [-1.24, 2.14, 29.49], [-2.46, 4.06, 28.93], [-5.07, 1.39, 29.01], [-3.46, 5.46, 28.31], [-3.76, 2.62, 28.22], [-5.95, 1.02, 27.42], [-1.49, 3.54, 27.37], [-2.45, 1.93, 26.5], [-9.91, 4.73, 48.71], [-6.65, 5.4, 48.14], [-10.79, 2.83, 48.23], [-9.14, 0.86, 47.18], [-8.76, 3.81, 47.08], [-10.19, 2.28, 46.54], [-7.44, 5.09, 46.43], [-6.5, 1.3, 45.8], [-11.32, 3.95, 45.75], [-8.4, 5.35, 44.67], [-9.3, 2.6, 44.75], [-10.0, 4.48, 43.55], [-7.72, 1.75, 43.54], [-9.3, 0.87, 42.39], [-8.43, 3.59, 42.39], [-11.44, 5.15, 41.32], [-6.28, 2.42, 41.31], [-7.58, 3.99, 40.63], [-10.15, 1.26, 40.63], [-8.88, 5.13, 39.95], [-8.85, 2.4, 39.95], [-11.01, 0.87, 38.88], [-6.71, 3.61, 38.88], [-10.3, 4.5, 37.72], [-7.43, 1.77, 37.72], [-6.72, 5.38, 36.56], [-11.01, 2.65, 36.56], [-8.88, 1.09, 35.5], [-8.85, 3.82, 35.49], [-10.15, 2.26, 34.81], [-7.57, 4.99, 34.81], [-6.31, 1.12, 34.13], [-11.41, 3.85, 34.12], [-8.44, 5.37, 33.06], [-9.29, 2.64, 33.05], [-10.0, 4.48, 31.89], [-7.72, 1.75, 31.89], [-9.35, 0.9, 30.71], [-8.46, 3.59, 30.72], [-11.3, 4.98, 29.65], [-6.14, 2.67, 29.82], [-7.54, 4.17, 29.07], [-10.24, 1.13, 28.92], [-8.87, 5.2, 28.3], [-8.92, 2.37, 28.31], [-11.12, 0.7, 27.1], [-6.83, 3.66, 27.4], [-7.71, 2.0, 26.56]], "relaxed_positions_A": [[-9.66, 2.33, 7.9], [-11.6, 1.22, 7.29], [-11.59, 0.0, 9.31], [-9.66, 4.1, 9.41], [-9.66, 2.72, 11.35], [-11.59, 1.34, 11.31], [-11.59, 0.0, 13.25], [-9.66, 4.1, 13.25], [-9.66, 2.73, 15.19], [-11.59, 1.37, 15.19], [-11.59, 0.0, 17.12], [-9.66, 4.1, 17.12], [-9.66, 2.73, 19.05], [-11.59, 1.37, 19.05], [-11.61, 0.09, 21.1], [-9.7, 4.09, 21.01], [-9.8, 2.7, 22.96], [-11.64, 1.31, 23.15], [-11.31, 4.7, 26.15], [-9.44, 3.85, 25.02], [-5.8, 2.33, 7.9], [-7.73, 1.22, 7.29], [-7.73, 0.0, 9.31], [-5.8, 4.1, 9.41], [-5.79, 2.72, 11.35], [-7.73, 1.34, 11.31], [-7.73, 0.0, 13.25], [-5.8, 4.1, 13.25], [-5.8, 2.73, 15.19], [-7.73, 1.37, 15.19], [-7.73, 0.0, 17.12], [-5.8, 4.1, 17.12], [-5.8, 2.73, 19.05], [-7.73, 1.37, 19.05], [-7.78, 5.43, 20.93], [-5.81, 4.1, 20.94], [-5.8, 2.69, 22.81], [-7.77, 1.37, 22.84], [-7.64, 5.07, 24.34], [-5.77, 3.85, 24.84], [-1.94, 2.33, 7.9], [-3.87, 1.22, 7.29], [-3.86, 0.0, 9.31], [-1.93, 4.1, 9.41], [-1.93, 2.72, 11.35], [-3.86, 1.34, 11.31], [-3.86, 0.0, 13.25], [-1.93, 4.1, 13.25], [-1.93, 2.73, 15.19], [-3.86, 1.37, 15.19], [-3.86, 0.0, 17.12], [-1.93, 4.1, 17.12], [-1.93, 2.73, 19.05], [-3.86, 1.37, 19.05], [-3.85, 5.42, 20.92], [-1.88, 4.11, 20.94], [-1.81, 2.67, 22.79], [-3.83, 1.38, 22.82], [-3.95, 5.04, 24.25], [-1.97, 4.01, 24.68], [-13.53, 2.33, 7.9], [-0.0, 1.22, 7.29], [-0.0, 0.0, 9.31], [-13.52, 4.1, 9.41], [-13.52, 2.72, 11.35], [-15.45, 1.34, 11.31], [0.0, 0.0, 13.25], [-13.52, 4.1, 13.25], [-13.52, 2.73, 15.19], [0.0, 1.37, 15.19], [0.0, 0.0, 17.12], [-13.52, 4.1, 17.12], [-13.52, 2.73, 19.05], [0.0, 1.37, 19.05], [-15.4, 0.04, 21.06], [-13.51, 4.11, 20.99], [-13.46, 2.79, 22.96], [-15.39, 1.3, 23.14], [-0.09, 5.34, 25.26], [-13.47, 4.22, 24.93], [-15.07, 4.73, 48.71], [-11.81, 5.4, 48.14], [-0.49, 2.83, 48.23], [-14.3, 0.85, 47.19], [-13.92, 3.81, 47.09], [-15.34, 2.27, 46.54], [-12.6, 5.09, 46.43], [-11.66, 1.3, 45.8], [-1.03, 3.95, 45.75], [-13.56, 5.35, 44.68], [-14.46, 2.6, 44.75], [-15.16, 4.48, 43.55], [-12.88, 1.75, 43.55], [-14.46, 0.86, 42.39], [-13.59, 3.59, 42.39], [-1.15, 5.15, 41.32], [-11.44, 2.42, 41.31], [-12.73, 3.99, 40.64], [-15.31, 1.25, 40.64], [-14.04, 5.13, 39.96], [-14.01, 2.4, 39.95], [-0.72, 0.87, 38.88], [-11.87, 3.61, 38.88], [-15.46, 4.49, 37.72], [-12.59, 1.76, 37.72], [-11.88, 5.38, 36.56], [-0.71, 2.65, 36.56], [-14.04, 1.08, 35.5], [-14.01, 3.82, 35.49], [-15.31, 2.25, 34.81], [-12.73, 4.99, 34.81], [-11.47, 1.12, 34.13], [-1.12, 3.85, 34.12], [-13.6, 5.37, 33.06], [-14.45, 2.64, 33.06], [-15.16, 4.48, 31.9], [-12.88, 1.75, 31.89], [-14.46, 0.91, 30.71], [-13.58, 3.62, 30.75], [-0.88, 4.97, 29.55], [-11.6, 2.21, 29.67], [-12.71, 3.92, 29.03], [-15.33, 1.09, 28.97], [-13.81, 5.19, 28.31], [-14.05, 2.42, 28.28], [-0.4, 0.89, 26.72], [-11.78, 3.42, 27.29], [-13.16, 1.95, 26.36], [-4.77, 4.73, 48.71], [-1.51, 5.4, 48.14], [-5.64, 2.83, 48.23], [-4.0, 0.85, 47.19], [-3.62, 3.81, 47.09], [-5.04, 2.27, 46.54], [-2.3, 5.09, 46.43], [-1.36, 1.3, 45.8], [-6.18, 3.95, 45.75], [-3.26, 5.35, 44.68], [-4.15, 2.6, 44.75], [-4.86, 4.48, 43.55], [-2.58, 1.75, 43.55], [-4.16, 0.86, 42.39], [-3.29, 3.59, 42.39], [-6.3, 5.15, 41.32], [-1.14, 2.42, 41.31], [-2.43, 3.99, 40.64], [-5.01, 1.25, 40.64], [-3.74, 5.13, 39.96], [-3.7, 2.4, 39.95], [-5.87, 0.87, 38.88], [-1.57, 3.61, 38.88], [-5.16, 4.49, 37.72], [-2.28, 1.76, 37.72], [-1.58, 5.38, 36.56], [-5.86, 2.65, 36.56], [-3.74, 1.08, 35.5], [-3.71, 3.82, 35.49], [-5.01, 2.25, 34.81], [-2.43, 4.99, 34.81], [-1.17, 1.12, 34.13], [-6.27, 3.85, 34.12], [-3.3, 5.37, 33.06], [-4.14, 2.64, 33.06], [-4.86, 4.48, 31.9], [-2.58, 1.75, 31.89], [-4.13, 0.87, 30.77], [-3.2, 3.63, 30.74], [-6.35, 5.37, 29.85], [-1.22, 2.16, 29.55], [-2.47, 4.04, 28.94], [-5.09, 1.35, 29.0], [-3.52, 5.39, 28.35], [-3.74, 2.57, 28.24], [-5.97, 1.0, 27.42], [-1.48, 3.52, 27.39], [-2.46, 1.96, 26.46], [-9.92, 4.73, 48.71], [-6.66, 5.4, 48.14], [-10.8, 2.83, 48.23], [-9.15, 0.85, 47.19], [-8.77, 3.81, 47.09], [-10.19, 2.27, 46.54], [-7.45, 5.09, 46.43], [-6.51, 1.3, 45.8], [-11.33, 3.95, 45.75], [-8.41, 5.35, 44.68], [-9.3, 2.6, 44.75], [-10.01, 4.48, 43.55], [-7.73, 1.75, 43.55], [-9.31, 0.86, 42.39], [-8.44, 3.59, 42.39], [-11.45, 5.15, 41.32], [-6.29, 2.42, 41.31], [-7.58, 3.99, 40.64], [-10.16, 1.25, 40.64], [-8.89, 5.13, 39.96], [-8.86, 2.4, 39.95], [-11.02, 0.87, 38.88], [-6.72, 3.61, 38.88], [-10.31, 4.49, 37.72], [-7.43, 1.76, 37.72], [-6.73, 5.38, 36.56], [-11.02, 2.65, 36.56], [-8.89, 1.08, 35.5], [-8.86, 3.82, 35.49], [-10.16, 2.25, 34.81], [-7.58, 4.99, 34.81], [-6.32, 1.12, 34.13], [-11.42, 3.85, 34.12], [-8.45, 5.37, 33.06], [-9.29, 2.64, 33.06], [-10.01, 4.48, 31.9], [-7.73, 1.75, 31.89], [-9.37, 0.89, 30.74], [-8.46, 3.59, 30.73], [-11.29, 4.96, 29.66], [-6.15, 2.64, 29.83], [-7.53, 4.14, 29.06], [-10.25, 1.13, 28.93], [-8.84, 5.23, 28.33], [-8.93, 2.39, 28.34], [-11.08, 0.69, 27.12], [-6.85, 3.61, 27.4], [-7.78, 1.96, 26.55]], "largest_force_eV_per_A": 0.039}, "notes_on_the_results": {"warnings": ["BiNbO₄'s bare levels, and so the dipole, are those of its partly filled plane, and may be far from a real surface's. So may the line-up, where the crystals hardly bond.", "The joined cell has rearranged, moving an atom of Al in AlP by 1.5 Å, and another search could end elsewhere.", "The comparison with measurements had no search of the whole zone, and took every spin–orbit shift from r²SCAN, so it doesn't test how the edges of BiNbO₄ are found here."]}, "run_times": ["structure search with the learned potential PET-MAD and D3 (224 atoms): 622 s on 16 vCPUs (AMD EPYC).", "r²SCAN+rVV10 potentials and edges of a bulk crystal in our DFT code, 2 runs (2 to 24 atoms): 6 to 12 s each on 16 vCPUs (AMD EPYC).", "HSE06 band edges of a bulk crystal in our DFT code (2 atoms): 4 s on 16 vCPUs (AMD EPYC).", "HSE06 band edges of a bulk crystal in our DFT code (24 atoms): 8 s on 60 vCPUs (AMD EPYC).", "r²SCAN+rVV10 relaxation of a slab in our DFT code, 3 runs (80 to 224 atoms): 27 to 1,438 s each on 16 vCPUs (AMD EPYC, Intel Xeon).", "r²SCAN+rVV10 single point of a slab in our DFT code, 3 runs (80 to 224 atoms): 19 to 266 s each on 16 vCPUs (AMD EPYC, Intel Xeon).", "HSE06 band edges of AlP, at listed points and over the zone, in our DFT code (2 atoms): 7 s on 16 vCPUs (Intel Xeon).", "HSE06 band edges of BiNbO₄, at listed points and over the zone, in our DFT code (24 atoms): 23 s on 16 vCPUs (Intel Xeon).", "HSE06 band edges of BiNbO₄ over the zone, without and with spin–orbit coupling, each started from r²SCAN, in our DFT code (24 atoms): 399 s on 16 vCPUs (Intel Xeon)."]}